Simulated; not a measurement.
{"formula": "La3YCu2O8", "space_group": "P4mm", "property": "magnetic ground state among collinear orders", "method": {"name": "r²SCAN", "program": "dft", "known_error": "On insulators without a U in our tests, it told rightly whether a magnet has a net moment or is an antiferromagnet in 124 of 135, missed measured ordered moments by 0.4 μB on average, and gave an order to 9 of 22 that really have none. Its competing phases and elements may have used one too. Put on one zero, their energies agreed within 0.13 meV per atom in nine of ten, but about one magnetic run in fifty ended in another state."}, "notes": ["The moments are spins alone, and a site's is that within a sphere whose radius is about 0.4 of its atom's shortest bond.", "A label such as Cu1 counts that element's sites, in the structure's order."], "caution": "Some of these results are doubtful; see the notes after them.", "values": {"magnetic_order": "antiferromagnetic", "kind_of_order_is_decided_in_this_method": true, "net_moment_μB_per_formula_unit": 0.0, "site_moments_μB": {"Cu1": [0.49, -0.49], "Cu2": [0.47, -0.47]}, "list_of_orders": [{"order": "the ground state's order (spins opposed in all of the Cu1–Cu1 pairs at 3.95 Å and all of the Cu2–Cu2 pairs at 3.95 Å)", "energy_meV_per_magnetic_atom": -36}, {"order": "parallel spins (0.1 μB on Cu)", "energy_meV_per_magnetic_atom": 0}]}, "structure": {"cell": {"a": 3.952, "c": 12.393}, "sites": [["La", "1a", 0, 0, 0], ["La", "1a", 0, 0, 0.3035], ["La", "1b", 0.5, 0.5, 0.5125], ["Y", "1b", 0.5, 0.5, 0.8048], ["Cu", "1a", 0, 0, 0.6671], ["Cu", "1b", 0.5, 0.5, 0.1518], ["O", "2c", 0.5, 0, 0.1515], ["O", "2c", 0.5, 0, 0.4078], ["O", "2c", 0.5, 0, 0.665], ["O", "2c", 0.5, 0, 0.8953]], "relaxed_in": "r²SCAN", "starting_structure": "a guess, made by putting other elements into another crystal's structure, and relaxing or resizing it with learned potentials"}, "ground_state": {"method": "r²SCAN", "program": "dft", "energy_above_hull_meV_per_atom": 17}, "notes_on_the_results": {"notes": ["By their coarse meshes of k-points, the list's energies can be several meV off.", "Spins are opposed in all of the Cu1–Cu1 pairs at 3.95 Å and in all of the Cu2–Cu2 pairs at 3.95 Å. The spins form alternating (110) layers, 2.8 Å apart. The pairs that O bridges at over 140° are Cu–O–Cu at 3.95 Å (179 to 180°), all opposed.", "This is the lowest state found from nine collinear starts. The list's distances and energies, per Cu, are from rougher runs with fewer k-points, on the structure relaxed from parallel spins. With the two compared states relaxed and with the full k-points, this state lies 43 meV per Cu below the state without moments.", "Without a U, the gap in r²SCAN of a compound with moments on an open d shell can be several times too narrow."]}}